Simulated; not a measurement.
{"material": "amorphous Si₅₈Y₄₂ oxynitride with 9% N", "family": "silicate, aluminate and oxynitride glasses", "design": {"Al": 0, "Mg": 0, "Sr": 0, "La": 0, "Y": 42, "Sc": 0, "Ta": 0, "Ti": 0, "nitrogen": 9}, "nominal_atomic_percent": {"Si": 21.38, "Y": 15.48, "O": 57.46, "N": 5.68}, "method": "One small cell of this glass, which a learned potential quenched from the melt. r²SCAN in the DFT code relaxed the atoms without spin, in a cell whose volume the potential had set, and HSE06 was run on the result. A gap lies between a cell's highest filled and lowest empty levels at Γ, so tail and defect states count. The formation energy is from the elements' crystals and O₂ and N₂ molecules, with no correction. The quench is many orders of magnitude faster than any real melt's, and the glass has no hydrogen or pores, so a deposited film may be denser or lighter. This composition may crystallise, unmix or lose nitrogen when it is really melted.", "check_against_measurements": "None of these values has been checked against measurements.", "atoms_in_the_cell": {"N": 5, "O": 46, "Si": 17, "Y": 13}, "shows_crystalline_order": false, "formation_energy_ev_per_atom": -3.106, "r2scan_gap_ev": 4.134, "hse06_gap_ev": 5.075, "relaxation": {"converged": true, "steps": 6, "energy_change_ev": -0.089, "largest_force_left_ev_per_angstrom": 0.019}, "structure_from_the_learned_potential": {"cubic_cell_side_angstrom": 10.314, "positions_angstrom": {"N": [[4.534, 4.312, 5.991], [1.085, 6.642, 1.956], [5.637, 8.683, 6.241], [8.701, 0.499, 3.115], [0.622, 1.108, 1.457]], "O": [[4.862, 4.974, 2.123], [2.797, 2.324, 5.185], [9.569, 8.755, 1.692], [4.133, 7.57, 4.413], [6.102, 9.261, 3.514], [1.891, 8.994, 1.234], [3.603, 2.849, 10.265], [6.877, 3.009, 5.228], [10.032, 4.522, 3.211], [7.268, 3.726, 2.835], [7.996, 9.493, 5.423], [4.097, 0.028, 4.599], [1.199, 3.992, 1.275], [9.28, 5.54, 0.832], [8.91, 4.265, 6.764], [8.082, 5.668, 8.859], [2.693, 7.009, 7.288], [3.882, 8.779, 9.115], [6.273, 8.158, 0.045], [0.219, 8.018, 9.789], [8.754, 3.261, 9.838], [7.166, 6.244, 2.959], [9.211, 6.976, 5.011], [1.839, 0.477, 9.492], [3.406, 0.695, 1.298], [2.65, 4.415, 3.811], [2.199, 4.954, 8.914], [8.33, 7.846, 7.371], [3.914, 6.907, 0.673], [5.262, 1.739, 6.806], [5.427, 1.087, 9.651], [6.935, 5.8, 6.312], [0.686, 2.91, 7.761], [8.55, 0.236, 0.209], [7.12, 9.856, 8.101], [6.751, 4.842, 0.525], [1.447, 0.446, 4.368], [8.868, 1.544, 7.164], [0.236, 8.867, 6.513], [0.232, 6.379, 7.378], [6.556, 3.712, 7.832], [5.091, 6.429, 8.753], [10.089, 2.636, 5.171], [1.904, 4.712, 6.236], [5.581, 2.008, 1.733], [2.718, 0.059, 6.788]], "Si": [[9.443, 0.262, 1.624], [2.761, 0.675, 5.283], [7.234, 8.965, 6.727], [4.99, 8.954, 4.641], [1.744, 5.691, 7.529], [7.602, 4.952, 7.484], [4.82, 7.671, 9.852], [0.64, 7.973, 1.07], [1.928, 0.241, 0.8], [9.715, 7.466, 6.471], [0.25, 5.204, 1.832], [5.736, 3.192, 6.375], [8.269, 4.733, 10.205], [4.535, 1.644, 0.591], [6.473, 4.964, 2.176], [9.771, 2.85, 6.771], [3.042, 3.956, 5.332]], "Y": [[8.247, 8.443, 9.656], [6.741, 1.615, 3.428], [4.76, 6.527, 6.532], [4.76, 0.011, 7.833], [3.245, 6.346, 2.771], [4.255, 4.899, 10.13], [1.742, 8.876, 8.238], [8.305, 4.803, 4.517], [1.345, 2.825, 9.731], [8.026, 8.308, 3.447], [7.553, 1.6, 9.013], [1.092, 2.685, 3.274], [9.774, 0.381, 5.269]]}}, "structure_relaxed_by_dft": {"cubic_cell_side_angstrom": 10.314, "positions_angstrom": {"N": [[4.546, 4.307, 5.983], [1.079, 6.634, 1.96], [5.617, 8.712, 6.256], [8.672, 0.475, 3.111], [0.641, 1.1, 1.481]], "O": [[4.852, 4.958, 2.134], [2.781, 2.331, 5.182], [9.573, 8.769, 1.672], [4.133, 7.589, 4.407], [6.091, 9.295, 3.526], [1.904, 8.972, 1.235], [3.604, 2.835, 10.252], [6.907, 3.006, 5.23], [10.041, 4.517, 3.206], [7.272, 3.71, 2.846], [7.993, 9.484, 5.421], [4.08, 0.048, 4.596], [1.203, 3.979, 1.28], [9.276, 5.527, 0.844], [8.912, 4.265, 6.776], [8.061, 5.653, 8.868], [2.69, 7.0, 7.3], [3.901, 8.768, 9.115], [6.292, 8.158, 0.042], [0.241, 8.012, 9.779], [8.772, 3.261, 9.834], [7.157, 6.223, 2.972], [9.215, 7.004, 4.996], [1.846, 0.464, 9.511], [3.423, 0.678, 1.307], [2.663, 4.43, 3.813], [2.171, 4.95, 8.906], [8.312, 7.848, 7.369], [3.951, 6.907, 0.68], [5.281, 1.725, 6.767], [5.435, 1.102, 9.66], [6.938, 5.796, 6.32], [0.698, 2.868, 7.734], [8.583, 0.274, 0.197], [7.121, 9.868, 8.097], [6.748, 4.822, 0.54], [1.429, 0.444, 4.382], [8.852, 1.556, 7.146], [0.221, 8.879, 6.535], [0.226, 6.378, 7.357], [6.565, 3.686, 7.821], [5.1, 6.428, 8.753], [10.079, 2.645, 5.167], [1.907, 4.722, 6.22], [5.559, 2.031, 1.746], [2.711, 0.068, 6.792]], "Si": [[9.456, 0.271, 1.634], [2.74, 0.681, 5.289], [7.223, 8.974, 6.727], [4.975, 8.979, 4.648], [1.738, 5.689, 7.515], [7.596, 4.94, 7.489], [4.839, 7.667, 9.851], [0.645, 7.965, 1.063], [1.944, 0.223, 0.817], [9.708, 7.477, 6.466], [0.256, 5.19, 1.824], [5.753, 3.185, 6.356], [8.259, 4.723, 10.21], [4.536, 1.645, 0.599], [6.46, 4.939, 2.19], [9.773, 2.853, 6.766], [3.049, 3.959, 5.332]], "Y": [[8.254, 8.488, 9.655], [6.695, 1.569, 3.441], [4.759, 6.537, 6.541], [4.737, 0.036, 7.851], [3.259, 6.378, 2.768], [4.26, 4.895, 10.107], [1.754, 8.87, 8.23], [8.302, 4.784, 4.512], [1.34, 2.808, 9.719], [8.01, 8.317, 3.442], [7.549, 1.618, 9.0], [1.113, 2.712, 3.282], [9.759, 0.393, 5.271]]}}, "run_times": ["a learned potential's quench at 7 K/ps in LAMMPS, 4 melts to a run, 4 runs (399 to 404 atoms): 3,385 to 3,523 s each on 4 vCPUs (AMD EPYC, Intel Xeon).", "a learned potential's quench of 6 small cells in LAMMPS (79 atoms): 182 s on 4 vCPUs (Intel Xeon).", "r²SCAN relaxation, 6 runs (79 to 81 atoms): 18 to 198 s each on 16 vCPUs (AMD EPYC, Intel Xeon).", "r²SCAN single point, 6 runs (79 to 81 atoms): 7 to 10 s each on 16 vCPUs (AMD EPYC).", "HSE06 single point, 6 runs (79 to 81 atoms): 10 to 43 s each on 16 vCPUs (AMD EPYC, Intel Xeon)."]}